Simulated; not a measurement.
{"property": "segregation of a dopant, solute or vacancy to a planar fault", "host": "ZnO", "host_structure": "wurtzite", "fault": "inversion domain boundary of the type IDB* on (1 0 -1 0)", "guest": "Cd on a site of Zn, neutral", "series": ["Guests on sites of Zn at the inversion domain boundary of the type IDB* on (1 0 -1 0) in wurtzite ZnO"], "definition": "A segregation energy is that of the cell with the guest at a site, less that with it at the reference, 7.5 Å from the fault's middle. A negative one means that the fault binds the guest. The two elements change places across the boundary, and one side is shifted by c/2, so that as built no like atoms bond. The record is for this charge alone, which needn't be the stable one.", "method": "r²SCAN, with plane waves and PAW, in a fixed periodic cell of 288 sites, in which the faults lie 17 Å apart and the guest 9.7 Å from its images. The learned potential PET-MAD, which knows no charge, relaxed 24 starts, with the guest or its neighbours pushed off each site. r²SCAN relaxed every atom, from each ideal site, shaken and without symmetry. The plane waves faded out smoothly about a cutoff of 540 eV, with Gaussian smearing of 0.01 eV, and energies are taken to zero width. The k-mesh was 2×2×1, shifted off Γ. The DFT code's search for lower electronic states ran on each final structure, and included magnetic ones. HSE06 and PBEsol repeated the main sites as single points on r²SCAN's structures, at 510 and 510 eV. The structures were scaled by 0.999 for PBEsol, which brings the pure host to that functional's own volume. There is no spin–orbit coupling, and no vibration or temperature. Neighbours are listed out to 2.40 Å, or to 1.22 times the nearest one's distance if that is more.", "known_errors": "No segregation energy has been checked against a measurement. Wider or longer cells moved ten guests' energies by 0.003 eV (3%) on average, and at most by 0.019. A search with about three times the starts, and harder shakes, changed one of 32 cases drawn at random by over 0.01 eV: an interstitial H, by 0.08. None of those guests had a lone pair.", "segregation_energy_on_the_site_nearest_the_fault's_middle_eV": {"r2SCAN": -0.032, "HSE06": -0.018, "PBEsol": -0.031}, "agreement": "The methods agree on the sign. They span 0.014, or 52% of their mean size.", "sites": [{"height_ang": -0.99, "segregation_energy_eV": {"r2SCAN": -0.032, "HSE06": -0.018, "PBEsol": -0.031}, "r2SCAN": {"without_the_guest": {"neighbours_ang": "2 O at 1.951, 1 O at 1.969, 1 O at 2.029", "bader_charge_e": 1.29}, "neighbours_ang": "2 O at 2.140, 1 O at 2.152, 1 O at 2.271", "move_off_the_site_ang": 0.13, "bader_charge_e": 1.22, "gap_on_a_mesh_that_misses_the_band_edges_eV": 2.09}}, {"height_ang": -1.89, "segregation_energy_eV": {"r2SCAN": 0.063, "HSE06": 0.064, "PBEsol": 0.061}, "r2SCAN": {"without_the_guest": {"neighbours_ang": "2 O at 1.952, 2 O at 1.980", "bader_charge_e": 1.3}, "neighbours_ang": "2 O at 2.139, 1 O at 2.169, 1 O at 2.181", "move_off_the_site_ang": 0.01, "bader_charge_e": 1.22, "gap_on_a_mesh_that_misses_the_band_edges_eV": 2.1}}, {"height_ang": -3.77, "segregation_energy_eV": {"r2SCAN": -0.001}, "r2SCAN": {"without_the_guest": {"neighbours_ang": "2 O at 1.969, 2 O at 1.976", "bader_charge_e": 1.29}, "neighbours_ang": "2 O at 2.158, 1 O at 2.168, 1 O at 2.175", "move_off_the_site_ang": 0.02, "bader_charge_e": 1.22, "gap_on_a_mesh_that_misses_the_band_edges_eV": 2.09}}, {"height_ang": -4.7, "segregation_energy_eV": {"r2SCAN": 0.003}, "r2SCAN": {"without_the_guest": {"neighbours_ang": "3 O at 1.970, 1 O at 1.979", "bader_charge_e": 1.29}, "neighbours_ang": "2 O at 2.158, 1 O at 2.163, 1 O at 2.178", "move_off_the_site_ang": 0.01, "bader_charge_e": 1.22, "gap_on_a_mesh_that_misses_the_band_edges_eV": 2.09}}, {"height_ang": -6.57, "segregation_energy_eV": {"r2SCAN": 0.0}, "r2SCAN": {"without_the_guest": {"neighbours_ang": "3 O at 1.970, 1 O at 1.978", "bader_charge_e": 1.29}, "neighbours_ang": "3 O at 2.160, 1 O at 2.178", "move_off_the_site_ang": 0.02, "bader_charge_e": 1.22, "gap_on_a_mesh_that_misses_the_band_edges_eV": 2.09}}, {"height_ang": -7.5, "role": "the reference", "stands_at_eV": 0.0, "r2SCAN": {"without_the_guest": {"neighbours_ang": "3 O at 1.970, 1 O at 1.979", "bader_charge_e": 1.29}, "neighbours_ang": "3 O at 2.160, 1 O at 2.178", "move_off_the_site_ang": 0.01, "bader_charge_e": 1.22, "gap_on_a_mesh_that_misses_the_band_edges_eV": 2.09}}], "relaxation_volume_at_the_reference_from_the_cell's_pressure_r2SCAN_ang3": 7.6, "clean_fault_r2SCAN": {"energy_mJ_per_m2": 167, "expansion_along_the_normal_ang": 0.059, "volume_for_each_site_ang3": 11.85}, "perfect_crystal_r2SCAN": {"space_group": "P6_3mc (186)", "unstrained_cell_to_which_the_indices_refer": {"a_ang": 3.236, "b_ang": 3.236, "c_ang": 5.212, "alpha": 90.0, "beta": 90.0, "gamma": 120.0}, "bulk_modulus_at_fixed_shape_and_sites_GPa": 150, "unstrained_gap_eV": 1.26}, "structures_r2SCAN": {"about": "The atoms are those nearest the guest, in Å from it, with z along the fault's normal.", "cell_ang": [[9.707, 0.0, 0.0], [0.0, 10.423, 0.0], [0.0, 0.0, 33.743]], "at_a_height_of_-0.99_ang": ["Cd 0.000 0.000 0.000", "O -1.778 0.553 -1.055", "O 1.779 0.553 -1.054", "O 0.001 -0.159 2.146", "O 0.000 -2.271 0.039", "Zn 0.001 -2.168 1.998", "O 0.000 3.007 -0.025", "Zn -1.656 2.519 -0.970", "Zn 1.657 2.519 -0.969", "Zn -3.266 -0.129 -0.026", "Zn 3.267 -0.129 -0.025", "Zn -1.645 -0.156 -2.871", "Zn 1.645 -0.156 -2.871", "Zn -1.616 -2.771 -0.924", "Zn 1.617 -2.771 -0.924", "Zn -1.648 0.507 2.920", "Zn 1.650 0.507 2.920", "Zn 0.001 3.077 1.955"], "at_the_reference": ["Cd 0.000 0.000 0.000", "O 1.764 0.683 1.041", "O -1.763 0.683 1.042", "O 0.002 0.681 -2.052", "O 0.002 -2.178 0.002", "O 0.001 3.192 0.003", "Zn 0.002 2.643 -1.899", "Zn -1.642 2.644 0.961", "Zn 1.645 2.644 0.961", "Zn -3.263 -0.013 0.008", "Zn 3.265 -0.013 0.008", "Zn 0.002 -2.663 -1.898", "Zn -1.639 -2.664 0.958", "Zn 1.643 -2.664 0.958", "Zn -1.639 -0.012 -2.854", "Zn 1.642 -0.012 -2.854", "Zn -1.644 -0.009 2.866", "Zn 1.647 -0.009 2.865"]}, "run_times": ["r²SCAN relaxation of the perfect crystal, in the DFT code (4 atoms): 13 s on 8 vCPUs (AMD EPYC).", "a search of a boundary's structures on the learned potential PET-MAD (48 atoms): 48 s on 16 vCPUs (Intel Xeon).", "r²SCAN relaxation of a fault, with single points of it and of the perfect crystal, in the DFT code (48 atoms): 242 s on 16 vCPUs (AMD EPYC).", "a search of a guest's sites and forms on the learned potential PET-MAD (288 atoms): 90 s on 16 vCPUs (Intel Xeon).", "r²SCAN runs of the wide cell without a guest, in the DFT code, 2 runs (288 atoms): 17 to 182 s each on 16 vCPUs (AMD EPYC).", "r²SCAN relaxation and single point of a guest at one site, in the DFT code, 6 runs (288 atoms): 473 to 499 s each on 16 vCPUs (AMD EPYC).", "HSE06 single points on r²SCAN's structures, in the DFT code (288 atoms): 116 s on one H100.", "PBEsol search for the perfect crystal's volume, in the DFT code (4 atoms): 4 s on 8 vCPUs (AMD EPYC).", "PBEsol single points on r²SCAN's structures, in the DFT code, 3 runs (288 atoms): 225 to 235 s each on 16 vCPUs (AMD EPYC)."]}